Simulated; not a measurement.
{"material": "Fm-3m Al(111) on R-3m RbLuS₂(10-14)", "family": "metals on semiconductors and insulators", "design": {"substrate": "RbLuS2", "film": "Al", "fit": 1}, "method": "One abrupt interface between two stoichiometric slabs in vacuum, at 0 K, with the film strained to the substrate. Indices are on the axes of each space group's standard setting. Each crystal was relaxed beforehand in r²SCAN+rVV10 in VASP. The learned potential PET-MAD ranked its faces and endings, and with D3 chose the arrangement, and but for magnetic metals and some other magnets set the film's thinning and inner displacements and each slab's far face, which DFT holds as they are. r²SCAN+rVV10 in our DFT code (PAW, 480 eV, dipole correction) relaxed up to 6 Å on each side of the interface, and the same atoms of each slab alone, for up to three pairs of endings. The values are those of the pair with the highest work of separation less the cost of its two cuts, which is the potential's less what the bare slabs gain in DFT. Band edges are those of the unstrained bulk crystals in HSE06, plus any spin–orbit shift from r²SCAN in VASP, lined up by the atoms' potentials in each slab's middle, and followed to the interface along any field there.", "check_against_measurements": {"summary": "The barriers were compared with published measurements on 249 pairs, whatever face was measured and with a pair's two barriers related by its measured gap, and were 0.45 eV off for electrons and 0.53 for holes (root mean square), with the largest misses on wide gaps. Their differences between two substrates under one metal beat predicting none, though for electrons only narrowly without the gaps of over 5 eV, but those between two metals on one substrate didn't: they were 0.44 eV off against 0.38, though 70% of those measured at 0.2 eV or more had the right sign. The works were compared with those of 62 pairs, mostly from liquid drops on ceramics or glass and then raised by 28% (the median by which the solid metals' calculated surface energies exceed their liquids' measured surface tensions), and were 0.76 J/m² too high on average, most of all on nitrides, SiC and diamond, and their differences were worse than predicting none (1.04 against 0.54 J/m²). The dipole is unchecked. Where two metals' barriers were calculated to differ by 0.65 eV or more, the measured difference was typically a third of that, so a ranking of metals is the calculation's, and may not hold in real contacts. The 25 electron barriers that were calculated at 0.6 eV or less, with 1.5 eV or more for holes, were 0.5 eV too low on average. About a fifth of the library was added after this comparison: most of its magnets, ordered alloys and semimetals, every crystal of over 24 atoms, and those with Pr, Nd or a noble gas. Eleven electron barriers with those metals, seven of them Cr's, were then 0.77 eV off, or 0.43 without Cr on BN, which was 2.2 eV too low. Three more were stopped unfinished.", "properties": {"electron barrier": {"bar": "missed, with an error in a change of substrate of 0.63 eV, against a bar of 0.40 and 1.31 for predicting no change", "least_change_taken_as_resolved": "0.65 eV"}, "hole barrier": {"bar": "missed, with an error in a change of substrate of 0.80 eV, against a bar of 0.40 and 1.71 for predicting no change", "least_change_taken_as_resolved": "0.8 eV"}}, "failed": {"a barrier's change between two metals on one substrate": "an error of 0.44 eV, against a bar of 0.40 and 0.38 for predicting no change", "work of separation": "an error in a change of 1.04 J/m², against a bar of 0.45 and 0.54 for predicting no change"}}, "known_limit": "Against measurements of liquid metals on crystals with a gap, this method's works of separation did worse than predicting no change. They are those of ideal, clean faces, and can be many times the measured ones, above all on diamond, SiC and nitrides. Where our DFT code holds a lanthanide's 4f shell in the core, it uses pslibrary's PAW files with an added f projector. That projector was set by agreement with VASP, so a repeat in VASP isn't wholly independent.", "warnings": ["The 4f electrons of Lu are held in the core, as for a trivalent atom, by pslibrary's PAW files with an added f projector that was set by agreement with VASP.", "Nothing tests how far the two crystals would react in time, or whether this interface could be grown. Other faces, endings or oxygen contents can give very different values."], "substrate": {"formula": "RbLuS2", "space_group": "R-3m", "lattice_lengths_A": [3.949, 3.949, 22.801], "face": "(10-14)", "cells_in_the_ending": 1, "outer_planes_before_relaxing": "RbLuS, S at 0.5 Å, RbLuS at 3.1 Å", "on_the_relaxed_bare_face": "each element's outermost atom lies at a depth of 0.0 Å for Rb, 0.1 Å for S and 0.6 Å for Lu", "hse06_gap_eV": 3.23, "r2scan_rvv10_gap_without_spin_orbit_coupling_eV": 2.69, "spin_orbit_coupling_included": true, "bare_ionisation_energy_eV": 5.08, "bare_electron_affinity_eV": 1.85}, "film": {"formula": "Al", "space_group": "Fm-3m", "lattice_lengths_A": [3.978, 3.978, 3.978], "face": "(111)", "cells_in_the_ending": 1, "outer_planes_before_relaxing": "Al, Al at 2.3 Å", "note": "The lattice lengths are the unstrained crystal's, and the bare levels the strained film's.", "bare_work_function_eV": 4.05}, "fit": "16 cells of Al(111) on 3 of RbLuS₂(10-14), with [2-1-1] along [3-2-1-1], in 105.0 Å² and 180 atoms; the film is strained by −0.4% and −3.8% in the plane and +1.9% along its normal", "values": {"electron_barrier_eV": 0.91, "hole_barrier_eV": 2.33, "work_of_separation_J_per_m2": 0.57, "shortest_distance_across_A": 2.37, "interface_dipole_eV": 1.3}, "standard_errors": {}, "definitions": {"electron_barrier_eV": "The substrate's conduction edge less the Fermi level.", "hole_barrier_eV": "The Fermi level less the substrate's valence edge.", "work_of_separation_J_per_m2": "The energy to part the interface into two relaxed slabs, with the film still strained.", "shortest_distance_across_A": "The shortest distance between an atom of the substrate and one of the film.", "interface_dipole_eV": "How far joining raises the film's levels against the substrate's, from where a common vacuum level puts them."}, "search": ["the learned potential PET-MAD, with D3's dispersion, relaxed 32 placings, and has a work of separation of 0.67 J/m² for this one", "RbLuS₂ ends, before relaxing and in one cell of its face, in RbLuS, S at 0.5 Å, RbLuS at 3.1 Å"], "other_endings": [], "bonding": "shortest distance across 2.37 Å (Al–S, the film's atom first); contacts within 1.17 times their covalent radii and 0.7 Å of both atoms' shortest: Al–S 2.9 per nm² at 2.37–2.47 Å, Al–Lu 2.9 per nm² at 3.27–3.39 Å, Al–Rb 8.6 per nm² at 3.49–3.91 Å", "structure": {"cell_A": [[3.949, 8.863, 0.0], [-11.846, 0.0, 0.0], [0.0, 0.0, 46.08]], "symbols": "S Rb Lu S S Rb Lu S S Rb Lu S S Rb Lu S S Rb Lu S S Rb Lu S S Rb Lu S S Rb Lu S S Rb Lu S S Rb Lu S S Rb Lu S S Rb Lu S S Rb Lu S S Rb Lu S S Rb Lu S S Rb Lu S S Rb Lu S S Rb Lu S S Rb Lu S S Rb Lu S S Rb Lu S Al Al Al Al Al Al Al Al Al Al Al Al Al Al Al Al Al Al Al Al Al Al Al Al Al Al Al Al Al Al Al Al Al Al Al Al Al Al Al Al Al Al Al Al Al Al Al Al Al Al Al Al Al Al Al Al Al Al Al Al Al Al Al Al Al Al Al Al Al Al Al Al Al Al Al Al Al Al Al Al Al Al Al Al Al Al Al Al Al Al Al Al Al Al Al Al", "substrate_atoms": 84, "positions_from_the_learned_potential_A": [[-5.92, 0.9, 6.73], [-3.94, 7.06, 6.67], [-3.95, 2.58, 7.2], [-5.92, 4.45, 7.18], [-3.95, 2.66, 9.77], [-5.92, 0.02, 9.86], [-5.92, 4.53, 9.88], [-7.9, 6.33, 10.09], [-5.92, 4.44, 12.59], [-3.95, 1.83, 12.83], [-3.95, 6.26, 12.83], [-5.92, 8.08, 13.06], [-3.95, 6.19, 15.52], [-5.92, 3.59, 15.76], [-5.92, 8.02, 15.76], [-7.9, 0.98, 15.99], [-5.92, 7.95, 18.45], [-3.95, 5.34, 18.69], [-3.95, 0.91, 18.69], [-5.92, 2.74, 18.93], [-3.95, 0.84, 21.41], [-5.92, 7.1, 21.62], [-5.92, 2.64, 21.6], [-7.88, 4.48, 21.83], [-5.94, 2.57, 24.41], [-4.0, 8.84, 24.59], [-7.94, 4.41, 24.49], [-5.94, 6.16, 24.75], [-1.97, 0.9, 6.73], [0.01, 7.06, 6.67], [0.0, 2.58, 7.2], [-1.97, 4.45, 7.18], [0.0, 2.66, 9.77], [-1.97, 0.02, 9.86], [-1.97, 4.53, 9.88], [-3.95, 6.33, 10.09], [-1.97, 4.44, 12.59], [-0.0, 1.83, 12.83], [-0.0, 6.26, 12.83], [-1.97, 8.08, 13.06], [-0.0, 6.19, 15.52], [-1.97, 3.59, 15.76], [-1.97, 8.02, 15.76], [-3.95, 0.98, 15.99], [-1.97, 7.95, 18.45], [-0.0, 5.34, 18.69], [-0.0, 0.91, 18.69], [-1.97, 2.74, 18.93], [-0.0, 0.84, 21.39], [-1.97, 7.11, 21.6], [-1.97, 2.68, 21.62], [-3.97, 4.48, 21.9], [-1.95, 2.6, 24.31], [-3.91, 0.02, 24.62], [-3.91, 4.37, 24.6], [-1.95, 6.22, 24.7], [-9.87, 0.9, 6.73], [-7.89, 7.06, 6.67], [-7.9, 2.58, 7.2], [1.98, 4.45, 7.18], [-7.9, 2.66, 9.77], [-9.87, 0.02, 9.86], [1.97, 4.53, 9.88], [0.0, 6.33, 10.09], [1.97, 4.44, 12.59], [-7.9, 1.83, 12.83], [-7.9, 6.26, 12.83], [1.97, 8.08, 13.06], [-7.9, 6.19, 15.52], [-9.87, 3.59, 15.76], [1.97, 8.02, 15.76], [0.0, 0.98, 15.99], [1.97, 7.95, 18.45], [-7.9, 5.34, 18.69], [-7.9, 0.91, 18.69], [-9.87, 2.74, 18.93], [-7.89, 0.84, 21.41], [1.98, 7.11, 21.61], [-9.88, 2.67, 21.61], [0.01, 4.51, 21.89], [-9.87, 2.6, 24.29], [-11.79, 0.07, 24.53], [0.02, 4.36, 24.6], [2.04, 6.28, 24.75], [-5.32, 1.53, 39.41], [-4.67, 3.0, 37.05], [-6.24, 2.81, 34.71], [-5.34, 1.51, 32.37], [-4.7, 2.98, 30.05], [-6.21, 2.72, 26.88], [-3.09, 3.2, 39.41], [-2.44, 4.67, 37.05], [-4.02, 4.47, 34.71], [-3.12, 3.17, 32.37], [-2.44, 4.64, 29.98], [-4.1, 4.43, 27.75], [-3.34, 5.97, 39.41], [-2.69, 7.44, 37.05], [-4.27, 7.24, 34.71], [-3.36, 5.94, 32.37], [-2.69, 7.38, 30.09], [-4.25, 7.21, 27.88], [-1.12, 7.63, 39.41], [-4.42, 0.23, 37.05], [-6.0, 0.04, 34.71], [-1.14, 7.61, 32.37], [-4.45, 0.2, 30.09], [-6.02, 0.01, 27.79], [-2.85, 0.43, 39.41], [-2.2, 1.9, 37.05], [-3.78, 1.7, 34.71], [-2.87, 0.4, 32.37], [-2.22, 1.88, 30.07], [-3.84, 1.69, 27.82], [-0.63, 2.09, 39.41], [0.02, 3.56, 37.05], [-1.55, 3.36, 34.71], [-0.65, 2.07, 32.37], [-0.0, 3.51, 29.99], [-1.61, 3.3, 27.52], [1.6, 3.75, 39.41], [2.24, 5.22, 37.05], [0.67, 5.02, 34.71], [1.57, 3.73, 32.37], [2.25, 5.2, 30.0], [0.6, 4.95, 27.75], [-0.87, 4.86, 39.41], [-0.22, 6.33, 37.05], [-1.8, 6.13, 34.71], [-0.9, 4.84, 32.37], [-0.25, 6.26, 30.09], [-1.87, 6.09, 27.05], [1.35, 6.52, 39.41], [2.0, 7.99, 37.05], [0.42, 7.79, 34.71], [1.32, 6.5, 32.37], [1.99, 7.94, 30.09], [0.36, 7.68, 27.9], [3.57, 8.18, 39.41], [0.27, 0.79, 37.05], [-1.31, 0.59, 34.71], [3.55, 8.16, 32.37], [0.24, 0.76, 30.05], [-1.4, 0.49, 27.79], [-10.0, 0.98, 39.41], [-9.35, 2.45, 37.05], [0.91, 2.25, 34.71], [-10.03, 0.96, 32.37], [-9.37, 2.44, 30.05], [0.89, 2.21, 27.66], [-7.78, 2.64, 39.41], [-7.13, 4.11, 37.05], [-8.71, 3.91, 34.71], [-7.81, 2.62, 32.37], [-7.12, 4.09, 29.91], [-8.58, 3.94, 27.63], [-8.03, 5.41, 39.41], [-7.38, 6.88, 37.05], [2.89, 6.68, 34.71], [-8.05, 5.39, 32.37], [-7.4, 6.82, 30.03], [2.74, 6.59, 27.04], [-5.81, 7.07, 39.41], [-5.16, 8.54, 37.05], [-6.74, 8.34, 34.71], [-5.83, 7.05, 32.37], [-5.19, 8.52, 30.11], [-6.78, 8.28, 27.82], [-3.59, 8.74, 39.41], [-6.89, 1.34, 37.05], [-8.46, 1.14, 34.71], [-3.61, 8.71, 32.37], [-6.9, 1.33, 30.07], [-8.45, 1.18, 27.83], [-5.56, 4.3, 39.41], [-4.91, 5.77, 37.05], [-6.49, 5.57, 34.71], [-5.59, 4.28, 32.37], [-4.94, 5.72, 30.05], [-6.42, 5.68, 27.06]], "relaxed_positions_A": [[-5.92, 0.9, 6.73], [-3.94, 7.06, 6.67], [-3.95, 2.58, 7.2], [-5.92, 4.45, 7.18], [-3.95, 2.66, 9.77], [-5.92, 0.02, 9.86], [-5.92, 4.53, 9.88], [-7.9, 6.33, 10.09], [-5.92, 4.44, 12.59], [-3.95, 1.83, 12.83], [-3.95, 6.26, 12.83], [-5.92, 8.08, 13.06], [-3.95, 6.19, 15.52], [-5.92, 3.59, 15.76], [-5.92, 8.02, 15.76], [-7.9, 0.98, 15.99], [-5.92, 7.95, 18.45], [-3.95, 5.34, 18.69], [-3.95, 0.91, 18.69], [-5.92, 2.74, 18.93], [-3.93, 0.85, 21.38], [-5.93, 7.11, 21.66], [-5.91, 2.65, 21.6], [-7.88, 4.49, 21.81], [-5.91, 2.57, 24.27], [-3.96, 8.88, 24.6], [-7.89, 4.35, 24.44], [-5.95, 6.12, 24.82], [-1.97, 0.9, 6.73], [0.01, 7.06, 6.67], [0.0, 2.58, 7.2], [-1.97, 4.45, 7.18], [0.0, 2.66, 9.77], [-1.97, 0.02, 9.86], [-1.97, 4.53, 9.88], [-3.95, 6.33, 10.09], [-1.97, 4.44, 12.59], [0.0, 1.83, 12.83], [0.0, 6.26, 12.83], [-1.97, 8.08, 13.06], [0.0, 6.19, 15.52], [-1.97, 3.59, 15.76], [-1.97, 8.02, 15.76], [-3.95, 0.98, 15.99], [-1.97, 7.95, 18.45], [0.0, 5.34, 18.69], [0.0, 0.91, 18.69], [-1.97, 2.74, 18.93], [0.01, 0.86, 21.37], [-1.96, 7.12, 21.63], [-1.96, 2.67, 21.61], [-3.94, 4.5, 21.86], [-1.94, 2.62, 24.28], [-3.9, 0.04, 24.61], [-3.94, 4.34, 24.5], [-1.95, 6.19, 24.74], [-9.87, 0.9, 6.73], [-7.89, 7.06, 6.67], [-7.9, 2.58, 7.2], [1.98, 4.45, 7.18], [-7.9, 2.66, 9.77], [-9.87, 0.02, 9.86], [1.97, 4.53, 9.88], [0.0, 6.33, 10.09], [1.97, 4.44, 12.59], [-7.9, 1.83, 12.83], [-7.9, 6.26, 12.83], [1.97, 8.08, 13.06], [-7.9, 6.19, 15.52], [-9.87, 3.59, 15.76], [1.97, 8.02, 15.76], [0.0, 0.98, 15.99], [1.97, 7.95, 18.45], [-7.9, 5.34, 18.69], [-7.9, 0.91, 18.69], [-9.87, 2.74, 18.93], [-7.9, 0.84, 21.38], [1.99, 7.12, 21.62], [-9.87, 2.66, 21.6], [0.02, 4.51, 21.87], [-9.86, 2.61, 24.26], [-11.79, 0.08, 24.54], [0.04, 4.39, 24.52], [2.07, 6.24, 24.75], [-5.34, 1.54, 39.49], [-4.69, 3.01, 37.14], [-6.27, 2.81, 34.8], [-5.37, 1.52, 32.46], [-4.71, 2.98, 30.1], [-6.26, 2.8, 27.65], [-3.12, 3.2, 39.49], [-2.47, 4.67, 37.14], [-4.05, 4.47, 34.8], [-3.14, 3.18, 32.46], [-2.46, 4.65, 30.05], [-4.04, 4.44, 27.77], [-3.37, 5.97, 39.49], [-2.72, 7.44, 37.14], [-4.3, 7.24, 34.8], [-3.39, 5.95, 32.46], [-2.71, 7.4, 30.14], [-4.27, 7.2, 27.88], [-1.15, 7.63, 39.49], [-4.45, 0.24, 37.14], [-6.02, 0.04, 34.8], [-1.17, 7.61, 32.46], [-4.46, 0.2, 30.15], [-6.03, -0.01, 27.83], [-2.87, 0.43, 39.49], [-2.22, 1.9, 37.14], [-3.8, 1.7, 34.8], [-2.9, 0.41, 32.46], [-2.24, 1.87, 30.13], [-3.82, 1.65, 27.83], [-0.65, 2.09, 39.49], [-0.0, 3.56, 37.14], [-1.58, 3.36, 34.8], [-0.68, 2.07, 32.46], [-0.02, 3.51, 30.07], [-1.6, 3.3, 27.66], [1.57, 3.76, 39.49], [2.22, 5.23, 37.14], [0.64, 5.03, 34.8], [1.54, 3.73, 32.46], [2.23, 5.21, 30.04], [0.57, 4.96, 27.78], [-0.9, 4.86, 39.49], [-0.25, 6.33, 37.14], [-1.83, 6.13, 34.8], [-0.92, 4.84, 32.46], [-0.27, 6.28, 30.14], [-1.86, 6.1, 27.1], [1.32, 6.52, 39.49], [1.97, 7.99, 37.14], [0.39, 7.8, 34.8], [1.3, 6.5, 32.46], [1.97, 7.94, 30.14], [0.35, 7.68, 27.9], [3.54, 8.19, 39.49], [0.24, 0.79, 37.14], [-1.34, 0.6, 34.8], [3.52, 8.17, 32.46], [0.23, 0.74, 30.12], [-1.39, 0.49, 27.81], [-10.03, 0.99, 39.49], [-9.38, 2.46, 37.14], [0.89, 2.26, 34.8], [-10.06, 0.96, 32.46], [-9.4, 2.43, 30.12], [0.87, 2.19, 27.74], [-7.81, 2.65, 39.49], [-7.16, 4.12, 37.14], [-8.74, 3.92, 34.8], [-7.83, 2.63, 32.46], [-7.16, 4.1, 30.01], [-8.72, 3.92, 27.7], [-8.06, 5.42, 39.49], [-7.41, 6.89, 37.14], [2.86, 6.69, 34.8], [-8.08, 5.4, 32.46], [-7.43, 6.82, 30.08], [2.72, 6.58, 27.08], [-5.84, 7.08, 39.49], [-5.19, 8.55, 37.14], [-6.76, 8.35, 34.8], [-5.86, 7.06, 32.46], [-5.2, 8.51, 30.16], [-6.79, 8.26, 27.85], [-3.62, 8.74, 39.49], [-6.91, 1.35, 37.14], [-8.49, 1.15, 34.8], [-3.64, 8.72, 32.46], [-6.92, 1.33, 30.14], [-8.52, 1.12, 27.86], [-5.59, 4.31, 39.49], [-4.94, 5.78, 37.14], [-6.52, 5.58, 34.8], [-5.61, 4.29, 32.46], [-4.96, 5.73, 30.1], [-6.45, 5.63, 27.18]], "largest_force_eV_per_A": 0.022}, "run_times": ["structure search with the learned potential PET-MAD and D3 (180 atoms): 175 s on 16 vCPUs (AMD EPYC).", "r²SCAN+rVV10 potentials and edges of a bulk crystal in our DFT code (4 atoms): 9 s on 16 vCPUs (AMD EPYC).", "HSE06 band edges of a bulk crystal in our DFT code (4 atoms): 22 s on 16 vCPUs (AMD EPYC).", "r²SCAN+rVV10 relaxation of a slab in our DFT code, 2 runs (84 to 180 atoms): 242 to 1,702 s each on 16 vCPUs (Intel Xeon).", "r²SCAN+rVV10 single point of a slab in our DFT code, 2 runs (84 to 180 atoms): 600 to 3,647 s each on 16 vCPUs (Intel Xeon).", "r²SCAN+rVV10 relaxation of a slab in our DFT code (96 atoms): 33 s on 16 vCPUs (Intel Xeon).", "r²SCAN+rVV10 single point of a slab in our DFT code (96 atoms): 67 s on 16 vCPUs (Intel Xeon)."]}